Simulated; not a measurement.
{"material": "I-42d CuInTe₂(110) on P-4m2 InGaSb₂(100) [zincblende (110)]", "family": "junctions of semiconductors and insulators", "design": {"substrate": "InGaSb2", "film": "CuInTe2", "fit": 1}, "method": "One abrupt interface between two stoichiometric slabs in vacuum, at 0 K, with the film strained to the substrate. Indices are on the axes of each space group's standard setting. Each crystal was relaxed beforehand in r²SCAN+rVV10 in VASP. The learned potential PET-MAD ranked its faces and endings, and with D3 chose the arrangement, and but for magnetic metals and some other magnets set the film's thinning and inner displacements and each slab's far face, which DFT holds as they are. r²SCAN+rVV10 in our DFT code (PAW, 480 eV, dipole correction) relaxed up to 6 Å on each side of the interface, and the same atoms of each slab alone, for up to three pairs of endings. The values are those of the pair with the highest work of separation less the cost of its two cuts, which is the potential's less what the bare slabs gain in DFT. Band edges are those of the unstrained bulk crystals in HSE06, plus any spin–orbit shift from r²SCAN in VASP, lined up by the atoms' potentials in each slab's middle, and followed to the interface along any field there.", "check_against_measurements": {"summary": "The valence offsets were compared with published measurements on 103 pairs, whatever face was measured, and the conduction offsets on 40, many of them derived from measured gaps. They were 0.91 and 0.93 eV off (root mean square). Half of the valence offsets were within 0.38 eV, but 19 missed by over 1 eV, and the worst by 3.9 eV. Sorted afterwards, those with a face that is said to be made neutral by a partly filled plane, or with a warning of a field, did no better than predicting no change, and those with a gap of over 6 eV were about 1.2 eV off. The work and the dipole are unchecked. About a fifth of the library was added after this comparison: most of its magnets, ordered alloys and semimetals, every crystal of over 24 atoms, and those with Pr, Nd or a noble gas.", "properties": {"valence offset": {"bar": "missed, with a mean error in a change of 0.92 eV, against a bar of 0.35 and 1.76 for predicting no change", "least_change_taken_as_resolved": "0.95 eV"}, "conduction offset": {"bar": "missed, with a mean error in a change of 0.70 eV, against a bar of 0.35 and 1.42 for predicting no change", "least_change_taken_as_resolved": "0.95 eV"}}}, "known_limit": "Our DFT code often warns that a k-mesh, which is shifted off Γ, lacks the crystal's symmetry. For 107 bulk crystals with that warning, the HSE06 gaps were within 0.1 eV of VASP's. Its effect on the slabs is untested.", "warnings": ["Under this face, InGaSb₂'s ordered cell has planes with unlike shares of In and Ga, where a random alloy's are alike. So its bare levels and the values belong to this ordering and ending, and needn't be the alloy's.", "InGaSb₂ is a small ordered cell, which stands for a crystal whose mixed atoms are usually disordered. Its gap and band edges may differ from a random one's by a few tenths of an eV.", "Nothing tests how far the two crystals would react in time, or whether this interface could be grown. Other faces, endings or oxygen contents can give very different values."], "caution": "Some of these results are doubtful; see the notes after them.", "substrate": {"formula": "InGaSb2", "space_group": "P-4m2", "lattice_lengths_A": [4.445, 4.445, 6.388], "face": "(100)", "cells_in_the_ending": 1, "outer_planes_before_relaxing": "InSb, GaSb at 2.2 Å", "on_the_relaxed_bare_face": "each element's outermost atom lies at a depth of 0.0 Å for Sb, 0.7 Å for In and 2.4 Å for Ga", "hse06_gap_eV": 0.11, "r2scan_rvv10_gap_without_spin_orbit_coupling_eV": 0.06, "spin_orbit_coupling_included": true, "bare_ionisation_energy_eV": 4.44, "bare_electron_affinity_eV": 4.33}, "film": {"formula": "CuInTe2", "space_group": "I-42d", "lattice_lengths_A": [6.209, 6.209, 12.407], "face": "(110)", "cells_in_the_ending": 1, "outer_planes_before_relaxing": "CuInTe, Te at 0.3 Å, CuInTe at 2.3 Å, Te at 2.5 Å", "on_the_relaxed_bare_face": "each element's outermost atom lies at a depth of 0.0 Å for Te, 0.8 Å for Cu and 0.8 Å for In", "note": "The lattice lengths are the unstrained crystal's, and the bare levels the strained film's.", "hse06_gap_eV": 0.83, "r2scan_rvv10_gap_without_spin_orbit_coupling_eV": 0.46, "spin_orbit_coupling_included": true, "bare_ionisation_energy_eV": 5.01, "bare_electron_affinity_eV": 4.18}, "fit": "1 cell of CuInTe₂(110) on 2 of InGaSb₂(100), with [1-11] along [011], in 56.8 Å² and 84 atoms; the film is strained by +3.0% and +1.2% in the plane and −1.8% along its normal", "values": {"valence_offset_eV": -0.39, "conduction_offset_eV": 0.33, "work_of_separation_J_per_m2": 1.03, "shortest_distance_across_A": 2.54, "interface_dipole_eV": 0.18, "alignment": "straddling (type I), with the lower conduction edge in InGaSb₂ and the higher valence edge in InGaSb₂"}, "standard_errors": {"interface_dipole_eV": 0.07}, "definitions": {"valence_offset_eV": "The film's valence edge less the substrate's.", "conduction_offset_eV": "The film's conduction edge less the substrate's.", "work_of_separation_J_per_m2": "The energy to part the interface into two relaxed slabs, with the film still strained.", "shortest_distance_across_A": "The shortest distance between an atom of the substrate and one of the film.", "interface_dipole_eV": "How far joining raises the film's levels against the substrate's, from where a common vacuum level puts them.", "standard_errors": "Rough allowances for tied endings, a field in a slab, charge in r²SCAN's bands or a semimetal's gap on the k-mesh. They aren't statistical, and leave out the method's own error."}, "search": ["the learned potential PET-MAD, with D3's dispersion, relaxed 32 placings of 2 pairs of endings, and has a work of separation of 1.02 J/m² for this one", "InGaSb₂ ends, before relaxing and in one cell of its face, in InSb, GaSb at 2.2 Å", "CuInTe₂ ends, before relaxing and in one cell of its face, in CuInTe, Te at 0.3 Å, CuInTe at 2.3 Å, Te at 2.5 Å", "InGaSb₂'s indices are on its ordered cell's axes, and its (100) is the (110) face of its parent zincblende"], "other_endings": ["in the same DFT with InGaSb₂ ending in GaSb, InSb at 2.2 Å, which ranks 0.01 J/m² behind: valence offset −0.38 eV, conduction offset +0.33 eV, dipole +0.04 eV and work of separation 1.02 J/m², with a bare ionisation energy of 4.58 eV for InGaSb₂ and Cu–Sb nearest across (its joined cell's furthest atom, of Sb, moved 0.26 Å)", "another pair of endings ties with the first, in this ranking or in the potential's alone, so its values could have come first"], "bonding": "shortest distance across 2.54 Å (Cu–Sb, the film's atom first); contacts within 1.17 times their covalent radii and 0.7 Å of both atoms' shortest: Cu–Sb 1.8 per nm² at 2.54 Å, In–Sb 1.8 per nm² at 2.81 Å, Te–In 3.5 per nm² at 2.84–2.89 Å", "structure": {"cell_A": [[4.445, 6.388, 0.0], [-4.445, 6.388, 0.0], [0.0, 0.0, 57.6]], "symbols": "Ga Sb In Sb Ga Sb In Sb Ga Sb In Sb Ga Sb In Sb Ga Sb In Sb Ga Sb In Sb Ga Sb In Sb Ga Sb In Sb Ga Sb In Sb Ga Sb In Sb Te Cu In Te Te Cu In Te Te Cu In Te Te Cu In Te Te Cu In Te Te Cu In Te Te Cu In Te Te Cu In Te Te Cu In Te Te Cu In Te Te Cu In Te", "substrate_atoms": 40, "positions_from_the_learned_potential_A": [[-2.23, 9.15, 7.54], [-0.0, 1.56, 6.68], [0.0, 0.08, 9.11], [2.22, 4.74, 9.27], [2.22, 3.19, 11.44], [-0.0, 1.71, 11.44], [0.0, 0.0, 13.66], [2.22, 4.68, 13.66], [2.22, 3.19, 15.88], [-0.0, 1.71, 15.88], [0.0, 0.0, 18.1], [2.22, 4.68, 18.1], [2.22, 3.19, 20.33], [-0.0, 1.71, 20.33], [0.01, 0.01, 22.56], [2.22, 4.7, 22.51], [-2.21, 9.58, 24.7], [-0.0, 1.74, 24.77], [-4.33, 6.29, 26.88], [2.21, 4.75, 26.85], [2.22, 9.15, 7.54], [-0.0, 7.95, 6.68], [0.0, 6.47, 9.11], [-2.22, 4.74, 9.27], [-2.22, 3.19, 11.44], [-0.0, 8.1, 11.44], [0.0, 6.39, 13.66], [-2.22, 4.68, 13.66], [-2.22, 3.19, 15.88], [-0.0, 8.1, 15.88], [0.0, 6.39, 18.1], [-2.22, 4.68, 18.1], [-2.22, 3.19, 20.33], [-0.0, 8.1, 20.33], [-0.0, 6.4, 22.57], [-2.22, 4.68, 22.54], [-2.22, 3.26, 24.8], [0.01, 8.12, 24.79], [-0.11, 6.34, 26.96], [-2.2, 4.52, 27.12], [0.13, 1.46, 50.84], [-2.17, 9.01, 50.07], [2.11, 8.93, 50.04], [-0.17, 7.75, 50.92], [2.09, 4.74, 48.71], [0.08, 6.44, 48.73], [0.06, 12.59, 48.57], [-1.97, 4.77, 48.41], [0.16, 7.89, 46.57], [2.25, 9.45, 46.47], [-2.22, 9.45, 46.44], [-0.13, 1.49, 46.29], [-2.35, 4.68, 44.43], [0.02, 12.63, 44.28], [0.03, 6.24, 44.28], [2.4, 4.67, 44.13], [0.17, 1.48, 42.27], [-2.2, 9.44, 42.12], [2.25, 9.43, 42.13], [-0.13, 7.87, 41.98], [2.1, 4.68, 40.12], [0.02, 6.24, 39.97], [0.03, 12.62, 39.97], [-2.05, 4.67, 39.82], [0.17, 7.87, 37.96], [2.24, 9.44, 37.81], [-2.2, 9.43, 37.81], [-0.13, 1.49, 37.66], [-2.35, 4.68, 35.8], [0.02, 12.63, 35.66], [0.03, 6.24, 35.65], [2.4, 4.67, 35.51], [0.18, 1.49, 33.66], [-2.19, 9.44, 33.5], [2.24, 9.42, 33.52], [-0.13, 7.87, 33.36], [2.09, 4.67, 31.49], [0.01, 6.23, 31.36], [0.02, 12.58, 31.42], [-2.05, 4.67, 31.21], [0.14, 7.85, 29.36], [2.16, 9.45, 29.2], [-2.13, 9.51, 29.13], [-0.13, 1.59, 29.21]], "relaxed_positions_A": [[-2.23, 9.15, 7.54], [-0.0, 1.56, 6.68], [0.0, 0.08, 9.11], [2.22, 4.74, 9.27], [2.22, 3.19, 11.44], [0.0, 1.71, 11.44], [0.0, 0.0, 13.66], [2.22, 4.68, 13.66], [2.22, 3.19, 15.88], [0.0, 1.71, 15.88], [0.0, 0.0, 18.1], [2.22, 4.68, 18.1], [2.22, 3.19, 20.33], [0.0, 1.71, 20.33], [0.01, 0.02, 22.56], [2.22, 4.69, 22.51], [-2.21, 9.57, 24.69], [-0.01, 1.74, 24.77], [-4.34, 6.29, 26.88], [2.21, 4.74, 26.84], [2.22, 9.15, 7.54], [-0.0, 7.95, 6.68], [0.0, 6.47, 9.11], [-2.22, 4.74, 9.27], [-2.22, 3.19, 11.44], [0.0, 8.1, 11.44], [0.0, 6.39, 13.66], [-2.22, 4.68, 13.66], [-2.22, 3.19, 15.88], [0.0, 8.1, 15.88], [0.0, 6.39, 18.1], [-2.22, 4.68, 18.1], [-2.22, 3.19, 20.33], [0.0, 8.1, 20.33], [-0.01, 6.41, 22.56], [-2.22, 4.68, 22.54], [-2.22, 3.27, 24.79], [0.02, 8.12, 24.79], [-0.11, 6.35, 26.96], [-2.21, 4.52, 27.11], [0.12, 1.46, 50.87], [-2.17, 9.01, 50.09], [2.1, 8.93, 50.06], [-0.18, 7.74, 50.95], [2.09, 4.74, 48.73], [0.08, 6.44, 48.75], [0.06, 12.59, 48.59], [-1.98, 4.77, 48.43], [0.15, 7.89, 46.6], [2.24, 9.44, 46.49], [-2.22, 9.44, 46.47], [-0.13, 1.48, 46.31], [-2.35, 4.68, 44.45], [0.02, 12.63, 44.31], [0.02, 6.23, 44.3], [2.39, 4.67, 44.16], [0.17, 1.48, 42.3], [-2.21, 9.43, 42.14], [2.24, 9.43, 42.15], [-0.13, 7.87, 42.0], [2.09, 4.68, 40.14], [0.02, 6.24, 39.99], [0.02, 12.62, 39.99], [-2.05, 4.67, 39.84], [0.17, 7.86, 37.98], [2.24, 9.43, 37.83], [-2.2, 9.43, 37.84], [-0.13, 1.48, 37.69], [-2.35, 4.68, 35.83], [0.02, 12.63, 35.68], [0.02, 6.23, 35.68], [2.39, 4.67, 35.53], [0.17, 1.49, 33.69], [-2.2, 9.43, 33.52], [2.23, 9.44, 33.52], [-0.13, 7.86, 33.38], [2.09, 4.66, 31.5], [0.01, 6.23, 31.38], [0.02, 12.59, 31.43], [-2.06, 4.66, 31.21], [0.14, 7.84, 29.37], [2.15, 9.45, 29.19], [-2.12, 9.51, 29.13], [-0.13, 1.59, 29.21]], "largest_force_eV_per_A": 0.009}, "notes_on_the_results": {"warnings": ["r²SCAN inverts InGaSb₂'s bands, at least with spin–orbit coupling, so its shifts are those of its p and s levels at Γ, which were told apart once beforehand. Its edges are less sure for that."]}, "run_times": ["structure search with the learned potential PET-MAD and D3 (84 atoms): 149 s on 16 vCPUs (AMD EPYC).", "r²SCAN+rVV10 potentials and edges of a bulk crystal in our DFT code, 2 runs (4 to 8 atoms): 4 to 7 s each on 16 vCPUs (AMD EPYC).", "HSE06 band edges of a bulk crystal in our DFT code, 2 runs (4 to 8 atoms): 6 to 14 s each on 16 vCPUs (AMD EPYC).", "r²SCAN+rVV10 relaxation of a slab in our DFT code, 5 runs (40 to 84 atoms): 34 to 134 s each on 16 vCPUs (AMD EPYC, Intel Xeon).", "r²SCAN+rVV10 single point of a slab in our DFT code, 5 runs (40 to 84 atoms): 27 to 219 s each on 16 vCPUs (AMD EPYC, Intel Xeon)."]}